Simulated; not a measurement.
{"series": "On MnCl₂(10-14), one Mn atom takes 1 of a neutral base", "what_changes": "the ligand", "about": "These values are gathered from the members' own records, and the series may have further members that aren't given here. A pair of members is compared in the methods that have both. The methods disagree on it if two put it in opposite orders, each by more than any stated margin, and it's otherwise too close to tell if one is within that margin. Signs are counted likewise. A percentage is null where the mean size is within the margin. Agreement between methods doesn't show that they're right.", "quantities": [{"quantity": "the energy to take up the last ligand, in eV", "methods_and_checks": ["A model of a step in thermal atomic layer etching. Materials and reagents are varied systematically, so this pair needn't be a known or workable etch. Each value is the energy of its equation's right side less the left, so a large positive one is a very unfavourable step. What isn't in square brackets is a gas. Each gas is the one written molecule, though some would condense or form dimers, as those of Al and Ga do strongly. Plane-wave PAW DFT, with no zero-point terms. Learned potentials proposed the structures, r²SCAN+rVV10 converged them, and any other method is a single point on those. RPBE has no dispersion term, so can put a state that dispersion binds, as it does a large adsorbed molecule, far too high. This sort of step hasn't been checked against measurements on surfaces. With two or more ligands on the atom, one search alone can miss a far lower form. "], "members": [{"member": "CH₃CN", "note": "[surface] + CH₃CN → [Mn with 1 CH₃CN].", "r²SCAN+rVV10": -0.88, "HSE06-D3(BJ)": -0.83, "rev-vdW-DF2": -0.78, "RPBE": -0.34, "ωB97M-V": -0.86}, {"member": "CNCH₃", "note": "[surface] + CNCH₃ → [Mn with 1 CNCH₃].", "r²SCAN+rVV10": -0.93, "HSE06-D3(BJ)": -0.9, "rev-vdW-DF2": -0.9, "RPBE": -0.52, "ωB97M-V": -0.86}, {"member": "CO", "note": "[surface] + CO → [Mn with 1 CO].", "r²SCAN+rVV10": -0.42, "HSE06-D3(BJ)": -0.37, "rev-vdW-DF2": -0.37, "RPBE": -0.09, "ωB97M-V": -0.36}, {"member": "NH₃", "note": "[surface] + NH₃ → [Mn with 1 NH₃].", "r²SCAN+rVV10": -1.08, "HSE06-D3(BJ)": -1.03, "rev-vdW-DF2": -0.97, "RPBE": -0.62, "ωB97M-V": -1.08}, {"member": "NMe₃", "note": "[surface] + NMe₃ → [Mn with 1 NMe₃]. NMe₃ is trimethylamine.", "r²SCAN+rVV10": -1.15, "HSE06-D3(BJ)": -1.12, "rev-vdW-DF2": -1.04, "RPBE": -0.31, "ωB97M-V": -1.23}, {"member": "N₂H₄", "note": "[surface] + N₂H₄ → [Mn with 1 N₂H₄]. With 1 N₂H₄, 1 of the surface's own Cl has gone to a new site, and that state's energy includes this, on which the methods can differ much. RPBE is less sure here.", "r²SCAN+rVV10": -1.29, "HSE06-D3(BJ)": -1.17, "rev-vdW-DF2": -1.19, "RPBE": -0.54, "ωB97M-V": -1.22}, {"member": "PEt₃", "note": "[surface] + PEt₃ → [Mn with 1 PEt₃]. PEt₃ is triethylphosphine.", "r²SCAN+rVV10": -1.45, "HSE06-D3(BJ)": -1.54, "rev-vdW-DF2": -1.34, "RPBE": -0.41, "ωB97M-V": -1.48}, {"member": "PF₃", "note": "[surface] + PF₃ → [Mn with 1 PF₃].", "r²SCAN+rVV10": -0.47, "HSE06-D3(BJ)": -0.45, "rev-vdW-DF2": -0.32, "RPBE": 0.09, "ωB97M-V": -0.39}, {"member": "PMe₃", "note": "[surface] + PMe₃ → [Mn with 1 PMe₃]. PMe₃ is trimethylphosphine.", "r²SCAN+rVV10": -1.26, "HSE06-D3(BJ)": -1.33, "rev-vdW-DF2": -1.17, "RPBE": -0.51, "ωB97M-V": -1.24}, {"member": "SMe₂", "note": "[surface] + SMe₂ → [Mn with 1 SMe₂]. SMe₂ is dimethyl sulfide.", "r²SCAN+rVV10": -0.98, "HSE06-D3(BJ)": -1.0, "rev-vdW-DF2": -0.9, "RPBE": -0.29, "ωB97M-V": -0.99}, {"member": "THF", "note": "[surface] + THF → [Mn with 1 THF]. THF is tetrahydrofuran.", "r²SCAN+rVV10": -1.05, "HSE06-D3(BJ)": -1.0, "rev-vdW-DF2": -0.92, "RPBE": -0.32, "ωB97M-V": -1.1}, {"member": "TMEDA", "note": "[surface] + TMEDA → [Mn with 1 TMEDA]. TMEDA is tetramethylethylenediamine.", "r²SCAN+rVV10": -1.63, "HSE06-D3(BJ)": -1.58, "rev-vdW-DF2": -1.43, "RPBE": -0.1, "ωB97M-V": -1.81}, {"member": "dmpe", "note": "[surface] + dmpe → [Mn with 1 dmpe]. dmpe is 1,2-bis(dimethylphosphino)ethane.", "r²SCAN+rVV10": -2.07, "HSE06-D3(BJ)": -2.21, "rev-vdW-DF2": -1.91, "RPBE": -0.71, "ωB97M-V": -2.09}, {"member": "en", "note": "[surface] + en → [Mn with 1 en]. en is ethylenediamine.", "r²SCAN+rVV10": -1.8, "HSE06-D3(BJ)": -1.73, "rev-vdW-DF2": -1.61, "RPBE": -0.78, "ωB97M-V": -1.86}, {"member": "py", "note": "[surface] + pyridine → [Mn with 1 py]. py is pyridine.", "r²SCAN+rVV10": -1.22, "HSE06-D3(BJ)": -1.21, "rev-vdW-DF2": -1.12, "RPBE": -0.55, "ωB97M-V": -1.25}], "agreement": {"margin": 0.03, "all methods but RPBE": {"on_each_member's_sign": {"agree": 15, "disagree": 0}, "on_each_pair's_order": {"agree": 92, "disagree": 2, "too_close_to_tell": 11}}, "all methods": {"on_each_member's_sign": {"agree": 14, "disagree": 1}, "on_each_pair's_order": {"agree": 62, "disagree": 27, "too_close_to_tell": 16}}, "HSE06-D3(BJ) against r²SCAN+rVV10": {"on_each_member's_sign": {"agree": 15, "disagree": 0}, "on_each_pair's_order": {"agree": 100, "disagree": 1, "too_close_to_tell": 4}, "mean_difference": 0.014, "mean_absolute_difference_as_percent_of_the_mean_size": 4.8, "mean_absolute_difference_in_changes_between_members_as_percent_of_their_mean_size": 14.4}, "rev-vdW-DF2 against r²SCAN+rVV10": {"on_each_member's_sign": {"agree": 15, "disagree": 0}, "on_each_pair's_order": {"agree": 99, "disagree": 1, "too_close_to_tell": 5}, "mean_difference": 0.114, "mean_absolute_difference_as_percent_of_the_mean_size": 9.7, "mean_absolute_difference_in_changes_between_members_as_percent_of_their_mean_size": 10.4}, "ωB97M-V against r²SCAN+rVV10": {"on_each_member's_sign": {"agree": 15, "disagree": 0}, "on_each_pair's_order": {"agree": 96, "disagree": 0, "too_close_to_tell": 9}, "mean_difference": -0.00933, "mean_absolute_difference_as_percent_of_the_mean_size": 4.4, "mean_absolute_difference_in_changes_between_members_as_percent_of_their_mean_size": 15.2}, "RPBE against r²SCAN+rVV10": {"on_each_member's_sign": {"agree": 14, "disagree": 1}, "on_each_pair's_order": {"agree": 67, "disagree": 26, "too_close_to_tell": 12}, "mean_difference": 0.779, "mean_absolute_difference_as_percent_of_the_mean_size": 66.1, "mean_absolute_difference_in_changes_between_members_as_percent_of_their_mean_size": 74.4}}}, {"quantity": "the energy for the atom to leave with its ligands, in eV", "methods_and_checks": ["A model of a step in thermal atomic layer etching. Materials and reagents are varied systematically, so this pair needn't be a known or workable etch. Each value is the energy of its equation's right side less the left, so a large positive one is a very unfavourable step. What isn't in square brackets is a gas. Each gas is the one written molecule, though some would condense or form dimers, as those of Al and Ga do strongly. Plane-wave PAW DFT, with no zero-point terms. Learned potentials proposed the structures, r²SCAN+rVV10 converged them, and any other method is a single point on those. RPBE has no dispersion term, so can put a state that dispersion binds, as it does a large adsorbed molecule, far too high. This sort of step hasn't been checked against measurements on surfaces. With two or more ligands on the atom, one search alone can miss a far lower form. "], "members": [{"member": "CH₃CN", "note": "[Mn with 1 CH₃CN] → [vacancy] + MnCl₂(CH₃CN).", "r²SCAN+rVV10": 2.8, "HSE06-D3(BJ)": 2.99, "rev-vdW-DF2": 2.29, "RPBE": 0.8, "ωB97M-V": 3.07}, {"member": "CNCH₃", "note": "[Mn with 1 CNCH₃] → [vacancy] + MnCl₂(CNCH₃).", "r²SCAN+rVV10": 2.75, "HSE06-D3(BJ)": 2.96, "rev-vdW-DF2": 2.26, "RPBE": 0.82, "ωB97M-V": 3.01}, {"member": "CO", "note": "[Mn with 1 CO] → [vacancy] + MnCl₂(CO).", "r²SCAN+rVV10": 2.84, "HSE06-D3(BJ)": 3.04, "rev-vdW-DF2": 2.31, "RPBE": 0.94, "ωB97M-V": 3.12}, {"member": "NH₃", "note": "[Mn with 1 NH₃] → [vacancy] + MnCl₂(NH₃).", "r²SCAN+rVV10": 2.81, "HSE06-D3(BJ)": 2.99, "rev-vdW-DF2": 2.31, "RPBE": 0.91, "ωB97M-V": 3.07}, {"member": "NMe₃", "note": "[Mn with 1 NMe₃] → [vacancy] + MnCl₂(NMe₃).", "r²SCAN+rVV10": 2.75, "HSE06-D3(BJ)": 2.96, "rev-vdW-DF2": 2.26, "RPBE": 0.67, "ωB97M-V": 3.06}, {"member": "N₂H₄", "note": "[Mn with 1 N₂H₄] → [vacancy] + MnCl₂(N₂H₄). With 1 N₂H₄, 1 of the surface's own Cl has gone to a new site, and that state's energy includes this, on which the methods can differ much. RPBE is less sure here.", "r²SCAN+rVV10": 2.94, "HSE06-D3(BJ)": 3.05, "rev-vdW-DF2": 2.45, "RPBE": 0.82, "ωB97M-V": 3.14}, {"member": "PEt₃", "note": "[Mn with 1 PEt₃] → [vacancy] + MnCl₂(PEt₃).", "r²SCAN+rVV10": 2.99, "HSE06-D3(BJ)": 3.24, "rev-vdW-DF2": 2.49, "RPBE": 0.61, "ωB97M-V": 3.31}, {"member": "PF₃", "note": "[Mn with 1 PF₃] → [vacancy] + MnCl₂(PF₃).", "r²SCAN+rVV10": 2.92, "HSE06-D3(BJ)": 3.15, "rev-vdW-DF2": 2.39, "RPBE": 0.93, "ωB97M-V": 3.22}, {"member": "PMe₃", "note": "[Mn with 1 PMe₃] → [vacancy] + MnCl₂(PMe₃).", "r²SCAN+rVV10": 2.91, "HSE06-D3(BJ)": 3.16, "rev-vdW-DF2": 2.42, "RPBE": 0.77, "ωB97M-V": 3.2}, {"member": "SMe₂", "note": "[Mn with 1 SMe₂] → [vacancy] + MnCl₂(SMe₂).", "r²SCAN+rVV10": 2.83, "HSE06-D3(BJ)": 3.07, "rev-vdW-DF2": 2.34, "RPBE": 0.77, "ωB97M-V": 3.14}, {"member": "THF", "note": "[Mn with 1 THF] → [vacancy] + MnCl₂(THF).", "r²SCAN+rVV10": 2.81, "HSE06-D3(BJ)": 3.01, "rev-vdW-DF2": 2.32, "RPBE": 0.8, "ωB97M-V": 3.1}, {"member": "TMEDA", "note": "[Mn with 1 TMEDA] → [vacancy] + MnCl₂(TMEDA).", "r²SCAN+rVV10": 2.36, "HSE06-D3(BJ)": 2.58, "rev-vdW-DF2": 1.88, "RPBE": -0.06, "ωB97M-V": 2.73}, {"member": "dmpe", "note": "[Mn with 1 dmpe] → [vacancy] + MnCl₂(dmpe).", "r²SCAN+rVV10": 2.97, "HSE06-D3(BJ)": 3.29, "rev-vdW-DF2": 2.47, "RPBE": 0.45, "ωB97M-V": 3.35}, {"member": "en", "note": "[Mn with 1 en] → [vacancy] + MnCl₂(en).", "r²SCAN+rVV10": 2.66, "HSE06-D3(BJ)": 2.85, "rev-vdW-DF2": 2.17, "RPBE": 0.53, "ωB97M-V": 2.96}, {"member": "py", "note": "[Mn with 1 py] → [vacancy] + MnCl₂(py).", "r²SCAN+rVV10": 2.76, "HSE06-D3(BJ)": 2.95, "rev-vdW-DF2": 2.26, "RPBE": 0.76, "ωB97M-V": 3.03}], "agreement": {"margin": 0.03, "all methods but RPBE": {"on_each_member's_sign": {"agree": 15, "disagree": 0}, "on_each_pair's_order": {"agree": 80, "disagree": 1, "too_close_to_tell": 24}}, "all methods": {"on_each_member's_sign": {"agree": 14, "disagree": 1}, "on_each_pair's_order": {"agree": 42, "disagree": 34, "too_close_to_tell": 29}}, "HSE06-D3(BJ) against r²SCAN+rVV10": {"on_each_member's_sign": {"agree": 15, "disagree": 0}, "on_each_pair's_order": {"agree": 82, "disagree": 0, "too_close_to_tell": 23}, "mean_difference": 0.213, "mean_absolute_difference_as_percent_of_the_mean_size": 7.6, "mean_absolute_difference_in_changes_between_members_as_percent_of_their_mean_size": 30.3}, "rev-vdW-DF2 against r²SCAN+rVV10": {"on_each_member's_sign": {"agree": 15, "disagree": 0}, "on_each_pair's_order": {"agree": 84, "disagree": 0, "too_close_to_tell": 21}, "mean_difference": -0.499, "mean_absolute_difference_as_percent_of_the_mean_size": 17.8, "mean_absolute_difference_in_changes_between_members_as_percent_of_their_mean_size": 9.3}, "ωB97M-V against r²SCAN+rVV10": {"on_each_member's_sign": {"agree": 15, "disagree": 0}, "on_each_pair's_order": {"agree": 84, "disagree": 0, "too_close_to_tell": 21}, "mean_difference": 0.294, "mean_absolute_difference_as_percent_of_the_mean_size": 10.5, "mean_absolute_difference_in_changes_between_members_as_percent_of_their_mean_size": 30.2}, "RPBE against r²SCAN+rVV10": {"on_each_member's_sign": {"agree": 14, "disagree": 1}, "on_each_pair's_order": {"agree": 48, "disagree": 28, "too_close_to_tell": 29}, "mean_difference": -2.11, "mean_absolute_difference_as_percent_of_the_mean_size": 75.0, "mean_absolute_difference_in_changes_between_members_as_percent_of_their_mean_size": 130.3}}}, {"quantity": "the energy of the whole removal from this site, in eV", "methods_and_checks": ["A model of a step in thermal atomic layer etching. Materials and reagents are varied systematically, so this pair needn't be a known or workable etch. Each value is the energy of its equation's right side less the left, so a large positive one is a very unfavourable step. What isn't in square brackets is a gas. Each gas is the one written molecule, though some would condense or form dimers, as those of Al and Ga do strongly. Plane-wave PAW DFT, with no zero-point terms. Learned potentials proposed the structures, r²SCAN+rVV10 converged them, and any other method is a single point on those. RPBE has no dispersion term, so can put a state that dispersion binds, as it does a large adsorbed molecule, far too high. This sort of step hasn't been checked against measurements on surfaces. With two or more ligands on the atom, one search alone can miss a far lower form. "], "members": [{"member": "CH₃CN", "note": "[surface] + CH₃CN → [vacancy] + MnCl₂(CH₃CN).", "r²SCAN+rVV10": 1.92, "HSE06-D3(BJ)": 2.15, "rev-vdW-DF2": 1.51, "RPBE": 0.46, "ωB97M-V": 2.21}, {"member": "CNCH₃", "note": "[surface] + CNCH₃ → [vacancy] + MnCl₂(CNCH₃).", "r²SCAN+rVV10": 1.81, "HSE06-D3(BJ)": 2.06, "rev-vdW-DF2": 1.36, "RPBE": 0.3, "ωB97M-V": 2.16}, {"member": "CO", "note": "[surface] + CO → [vacancy] + MnCl₂(CO).", "r²SCAN+rVV10": 2.42, "HSE06-D3(BJ)": 2.67, "rev-vdW-DF2": 1.94, "RPBE": 0.85, "ωB97M-V": 2.76}, {"member": "NH₃", "note": "[surface] + NH₃ → [vacancy] + MnCl₂(NH₃).", "r²SCAN+rVV10": 1.73, "HSE06-D3(BJ)": 1.95, "rev-vdW-DF2": 1.34, "RPBE": 0.29, "ωB97M-V": 1.99}, {"member": "NMe₃", "note": "[surface] + NMe₃ → [vacancy] + MnCl₂(NMe₃).", "r²SCAN+rVV10": 1.6, "HSE06-D3(BJ)": 1.84, "rev-vdW-DF2": 1.23, "RPBE": 0.36, "ωB97M-V": 1.84}, {"member": "N₂H₄", "note": "[surface] + N₂H₄ → [vacancy] + MnCl₂(N₂H₄).", "r²SCAN+rVV10": 1.65, "HSE06-D3(BJ)": 1.89, "rev-vdW-DF2": 1.26, "RPBE": 0.28, "ωB97M-V": 1.92}, {"member": "PEt₃", "note": "[surface] + PEt₃ → [vacancy] + MnCl₂(PEt₃).", "r²SCAN+rVV10": 1.54, "HSE06-D3(BJ)": 1.7, "rev-vdW-DF2": 1.14, "RPBE": 0.2, "ωB97M-V": 1.84}, {"member": "PF₃", "note": "[surface] + PF₃ → [vacancy] + MnCl₂(PF₃).", "r²SCAN+rVV10": 2.45, "HSE06-D3(BJ)": 2.71, "rev-vdW-DF2": 2.07, "RPBE": 1.02, "ωB97M-V": 2.83}, {"member": "PMe₃", "note": "[surface] + PMe₃ → [vacancy] + MnCl₂(PMe₃).", "r²SCAN+rVV10": 1.65, "HSE06-D3(BJ)": 1.84, "rev-vdW-DF2": 1.25, "RPBE": 0.25, "ωB97M-V": 1.96}, {"member": "SMe₂", "note": "[surface] + SMe₂ → [vacancy] + MnCl₂(SMe₂).", "r²SCAN+rVV10": 1.85, "HSE06-D3(BJ)": 2.07, "rev-vdW-DF2": 1.43, "RPBE": 0.47, "ωB97M-V": 2.15}, {"member": "THF", "note": "[surface] + THF → [vacancy] + MnCl₂(THF).", "r²SCAN+rVV10": 1.76, "HSE06-D3(BJ)": 2.01, "rev-vdW-DF2": 1.39, "RPBE": 0.48, "ωB97M-V": 2.0}, {"member": "TMEDA", "note": "[surface] + TMEDA → [vacancy] + MnCl₂(TMEDA).", "r²SCAN+rVV10": 0.73, "HSE06-D3(BJ)": 0.99, "rev-vdW-DF2": 0.45, "RPBE": -0.16, "ωB97M-V": 0.92}, {"member": "dmpe", "note": "[surface] + dmpe → [vacancy] + MnCl₂(dmpe).", "r²SCAN+rVV10": 0.9, "HSE06-D3(BJ)": 1.08, "rev-vdW-DF2": 0.56, "RPBE": -0.26, "ωB97M-V": 1.26}, {"member": "en", "note": "[surface] + en → [vacancy] + MnCl₂(en).", "r²SCAN+rVV10": 0.87, "HSE06-D3(BJ)": 1.12, "rev-vdW-DF2": 0.56, "RPBE": -0.25, "ωB97M-V": 1.1}, {"member": "py", "note": "[surface] + pyridine → [vacancy] + MnCl₂(py).", "r²SCAN+rVV10": 1.53, "HSE06-D3(BJ)": 1.74, "rev-vdW-DF2": 1.14, "RPBE": 0.21, "ωB97M-V": 1.78}], "agreement": {"margin": 0.03, "all methods but RPBE": {"on_each_member's_sign": {"agree": 15, "disagree": 0}, "on_each_pair's_order": {"agree": 93, "disagree": 3, "too_close_to_tell": 9}}, "all methods": {"on_each_member's_sign": {"agree": 12, "disagree": 3}, "on_each_pair's_order": {"agree": 84, "disagree": 10, "too_close_to_tell": 11}}, "HSE06-D3(BJ) against r²SCAN+rVV10": {"on_each_member's_sign": {"agree": 15, "disagree": 0}, "on_each_pair's_order": {"agree": 98, "disagree": 0, "too_close_to_tell": 7}, "mean_difference": 0.227, "mean_absolute_difference_as_percent_of_the_mean_size": 14.0, "mean_absolute_difference_in_changes_between_members_as_percent_of_their_mean_size": 6.2}, "rev-vdW-DF2 against r²SCAN+rVV10": {"on_each_member's_sign": {"agree": 15, "disagree": 0}, "on_each_pair's_order": {"agree": 96, "disagree": 0, "too_close_to_tell": 9}, "mean_difference": -0.385, "mean_absolute_difference_as_percent_of_the_mean_size": 23.7, "mean_absolute_difference_in_changes_between_members_as_percent_of_their_mean_size": 10.1}, "ωB97M-V against r²SCAN+rVV10": {"on_each_member's_sign": {"agree": 15, "disagree": 0}, "on_each_pair's_order": {"agree": 97, "disagree": 0, "too_close_to_tell": 8}, "mean_difference": 0.287, "mean_absolute_difference_as_percent_of_the_mean_size": 17.7, "mean_absolute_difference_in_changes_between_members_as_percent_of_their_mean_size": 11.6}, "RPBE against r²SCAN+rVV10": {"on_each_member's_sign": {"agree": 12, "disagree": 3}, "on_each_pair's_order": {"agree": 87, "disagree": 7, "too_close_to_tell": 11}, "mean_difference": -1.33, "mean_absolute_difference_as_percent_of_the_mean_size": 81.6, "mean_absolute_difference_in_changes_between_members_as_percent_of_their_mean_size": 34.7}}}, {"quantity": "the energy of the whole removal from the bulk crystal, in eV", "methods_and_checks": ["A model of a step in thermal atomic layer etching. Materials and reagents are varied systematically, so this pair needn't be a known or workable etch. Each value is the energy of its equation's right side less the left, so a large positive one is a very unfavourable step. What isn't in square brackets is a gas. Each gas is the one written molecule, though some would condense or form dimers, as those of Al and Ga do strongly. Plane-wave PAW DFT, with no zero-point terms. Learned potentials proposed the structures, r²SCAN+rVV10 converged them, and any other method is a single point on those. RPBE has no dispersion term, so can put a state that dispersion binds, as it does a large adsorbed molecule, far too high. This sort of step hasn't been checked against measurements on surfaces. With two or more ligands on the atom, one search alone can miss a far lower form. "], "members": [{"member": "CH₃CN", "note": "[Mn's share of the crystal] + CH₃CN → MnCl₂(CH₃CN).", "r²SCAN+rVV10": 1.4, "HSE06-D3(BJ)": 1.55, "rev-vdW-DF2": 1.1, "RPBE": 0.26, "ωB97M-V": 1.59}, {"member": "CNCH₃", "note": "[Mn's share of the crystal] + CNCH₃ → MnCl₂(CNCH₃).", "r²SCAN+rVV10": 1.29, "HSE06-D3(BJ)": 1.46, "rev-vdW-DF2": 0.95, "RPBE": 0.09, "ωB97M-V": 1.54}, {"member": "CO", "note": "[Mn's share of the crystal] + CO → MnCl₂(CO).", "r²SCAN+rVV10": 1.9, "HSE06-D3(BJ)": 2.07, "rev-vdW-DF2": 1.53, "RPBE": 0.65, "ωB97M-V": 2.15}, {"member": "NH₃", "note": "[Mn's share of the crystal] + NH₃ → MnCl₂(NH₃).", "r²SCAN+rVV10": 1.22, "HSE06-D3(BJ)": 1.35, "rev-vdW-DF2": 0.93, "RPBE": 0.09, "ωB97M-V": 1.37}, {"member": "NMe₃", "note": "[Mn's share of the crystal] + NMe₃ → MnCl₂(NMe₃).", "r²SCAN+rVV10": 1.08, "HSE06-D3(BJ)": 1.24, "rev-vdW-DF2": 0.82, "RPBE": 0.16, "ωB97M-V": 1.22}, {"member": "N₂H₄", "note": "[Mn's share of the crystal] + N₂H₄ → MnCl₂(N₂H₄).", "r²SCAN+rVV10": 1.13, "HSE06-D3(BJ)": 1.28, "rev-vdW-DF2": 0.85, "RPBE": 0.07, "ωB97M-V": 1.3}, {"member": "PEt₃", "note": "[Mn's share of the crystal] + PEt₃ → MnCl₂(PEt₃).", "r²SCAN+rVV10": 1.02, "HSE06-D3(BJ)": 1.1, "rev-vdW-DF2": 0.73, "RPBE": -0.01, "ωB97M-V": 1.22}, {"member": "PF₃", "note": "[Mn's share of the crystal] + PF₃ → MnCl₂(PF₃).", "r²SCAN+rVV10": 1.93, "HSE06-D3(BJ)": 2.1, "rev-vdW-DF2": 1.66, "RPBE": 0.81, "ωB97M-V": 2.21}, {"member": "PMe₃", "note": "[Mn's share of the crystal] + PMe₃ → MnCl₂(PMe₃).", "r²SCAN+rVV10": 1.13, "HSE06-D3(BJ)": 1.23, "rev-vdW-DF2": 0.84, "RPBE": 0.05, "ωB97M-V": 1.34}, {"member": "SMe₂", "note": "[Mn's share of the crystal] + SMe₂ → MnCl₂(SMe₂).", "r²SCAN+rVV10": 1.33, "HSE06-D3(BJ)": 1.47, "rev-vdW-DF2": 1.02, "RPBE": 0.26, "ωB97M-V": 1.53}, {"member": "THF", "note": "[Mn's share of the crystal] + THF → MnCl₂(THF).", "r²SCAN+rVV10": 1.24, "HSE06-D3(BJ)": 1.41, "rev-vdW-DF2": 0.98, "RPBE": 0.27, "ωB97M-V": 1.38}, {"member": "TMEDA", "note": "[Mn's share of the crystal] + TMEDA → MnCl₂(TMEDA).", "r²SCAN+rVV10": 0.21, "HSE06-D3(BJ)": 0.39, "rev-vdW-DF2": 0.04, "RPBE": -0.37, "ωB97M-V": 0.3}, {"member": "dmpe", "note": "[Mn's share of the crystal] + dmpe → MnCl₂(dmpe).", "r²SCAN+rVV10": 0.38, "HSE06-D3(BJ)": 0.48, "rev-vdW-DF2": 0.14, "RPBE": -0.47, "ωB97M-V": 0.64}, {"member": "en", "note": "[Mn's share of the crystal] + en → MnCl₂(en).", "r²SCAN+rVV10": 0.35, "HSE06-D3(BJ)": 0.52, "rev-vdW-DF2": 0.14, "RPBE": -0.45, "ωB97M-V": 0.48}, {"member": "py", "note": "[Mn's share of the crystal] + pyridine → MnCl₂(py).", "r²SCAN+rVV10": 1.02, "HSE06-D3(BJ)": 1.14, "rev-vdW-DF2": 0.73, "RPBE": 0.0, "ωB97M-V": 1.16}], "agreement": {"margin": 0.03, "all methods but RPBE": {"on_each_member's_sign": {"agree": 15, "disagree": 0}, "on_each_pair's_order": {"agree": 93, "disagree": 3, "too_close_to_tell": 9}}, "all methods": {"on_each_member's_sign": {"agree": 10, "disagree": 3, "too_close_to_tell": 2}, "on_each_pair's_order": {"agree": 84, "disagree": 10, "too_close_to_tell": 11}}, "HSE06-D3(BJ) against r²SCAN+rVV10": {"on_each_member's_sign": {"agree": 15, "disagree": 0}, "on_each_pair's_order": {"agree": 98, "disagree": 0, "too_close_to_tell": 7}, "mean_difference": 0.144, "mean_absolute_difference_as_percent_of_the_mean_size": 13.0, "mean_absolute_difference_in_changes_between_members_as_percent_of_their_mean_size": 6.4}, "rev-vdW-DF2 against r²SCAN+rVV10": {"on_each_member's_sign": {"agree": 15, "disagree": 0}, "on_each_pair's_order": {"agree": 96, "disagree": 0, "too_close_to_tell": 9}, "mean_difference": -0.278, "mean_absolute_difference_as_percent_of_the_mean_size": 25.1, "mean_absolute_difference_in_changes_between_members_as_percent_of_their_mean_size": 9.8}, "ωB97M-V against r²SCAN+rVV10": {"on_each_member's_sign": {"agree": 15, "disagree": 0}, "on_each_pair's_order": {"agree": 97, "disagree": 0, "too_close_to_tell": 8}, "mean_difference": 0.187, "mean_absolute_difference_as_percent_of_the_mean_size": 16.8, "mean_absolute_difference_in_changes_between_members_as_percent_of_their_mean_size": 11.9}, "RPBE against r²SCAN+rVV10": {"on_each_member's_sign": {"agree": 10, "disagree": 3, "too_close_to_tell": 2}, "on_each_pair's_order": {"agree": 87, "disagree": 7, "too_close_to_tell": 11}, "mean_difference": -1.01, "mean_absolute_difference_as_percent_of_the_mean_size": 91.5, "mean_absolute_difference_in_changes_between_members_as_percent_of_their_mean_size": 34.6}}}]}